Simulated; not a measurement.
{"property": "nucleation of a metal on a surface: a small cluster, flat against heaped", "metal": "Al", "atoms": 5, "substrate": "Mo(110)", "series": ["Al clusters on Mo(110), by the number of atoms", "Clusters of 5 atoms on Mo(110), by the metal", "Clusters of 5 Al atoms, by the substrate"], "slab": "The slab was cut from the bulk crystal, and its lowest 48 atoms are held. Its cell has 96 atoms.", "method": "Plane-wave PAW DFT, with a dipole correction, a 3×3 k-mesh and 0.15 eV of Gaussian smearing, from which the energies are extrapolated to none. r²SCAN+rVV10 (cutoff 450 eV) chose the structures. RPBE (420 eV) and PBEsol (420 eV) relaxed those again wherever they give a value, with no wider search. Each of these has its own lattice constant. In the DFT code each final energy had a search for lower electronic states with collinear spins, which doesn't try every magnetic order. There is no spin–orbit, zero-point or thermal term, and no vibrations were calculated. The free atom is in each method's lowest state, which needn't be the real atom's.", "search": "The learned potentials PET-MAD-S v1.6.0 and PET-OMat-S v1.0.0 (with D3) relaxed 200 random, grown and altered starts, and any that split or came within 4.3 Å of its periodic image was dropped. r²SCAN+rVV10 at 450 eV on a 2×2 k-mesh shifted off Γ began to relax 18 of their low structures, and went on with 5, of which 2 had the full settings. A potential also chose some of the relaxations' steps, but every structure here ends on DFT's own forces (at most 0.06 eV/Å, or 0.08 in the other relaxed methods).", "definitions": "A cluster is heaped if an atom sits on top of others, or stands over 1.2 Å above one and clearly further from the slab, so an upright one counts. Any other is called flat, and can be tilted, puckered or even three-dimensional. Either may be a saddle. One under which a bond of the slab has parted counts apart, as reacted. Reactions, alloying and defects weren't searched for. But for their difference, the energies are of the lower of flat and heaped, and a positive binding is a gain.", "known_errors": "This method missed our own marks against measurements. In r²SCAN+rVV10, dimers' binding on metals had a median error of 47% (0.09 eV; always guessing the measured median gives 34%), too strong in 6 of 14, with the right sign in 10 of 11 changes over 0.1 eV. Lone atoms' binding, nearly all on metals, had a median error of 26% (0.53 eV; always guessing the measured median gives 15%), too strong in 21 of 26, with the right sign in 48 of 62 changes over 0.1 eV. Whether the flat cluster of six is the lower gave the observed wetting in 50 of 59 pairs, and wrongly said 'wets' in 9 and 'does not wet' in 0, while guessing that metals alone are wetted gets 50. No nitride, silica or passivated face was among these. A search of twice the effort from another seed, on 25 random pairs of this sort, ended over 0.1 eV lower for 8 of 129 structures and as much higher for 1 (by at most 1.2 eV, or 11% of that one's binding against free atoms). It found 6 forms that the first hadn't, and missed 3. With a denser mesh (and a metal one layer thicker) or a wider sheet, the binding per atom of 12 clusters of four against free atoms moved by at most 0.09 eV (2%). Heaped less flat moved by at most 0.11 eV (10% of its mean size), but for one case whose new search missed the lowest heap, by 2.0 eV.", "energies_eV": {"heaped less flat, for the whole cluster (positive if flat is lower)": {"r²SCAN+rVV10": 0.95, "RPBE": 0.75, "PBEsol": 0.95}, "binding per atom, against lone adatoms": {"r²SCAN+rVV10": 0.32, "RPBE": 0.29, "PBEsol": 0.31}, "binding of the last atom, against a lone adatom": {"r²SCAN+rVV10": 0.34, "RPBE": 0.31, "PBEsol": 0.34}, "energy per atom over the bulk metal": {"r²SCAN+rVV10": -0.79, "RPBE": -0.67, "PBEsol": -0.72}, "binding per atom, against free atoms": {"r²SCAN+rVV10": 4.53, "RPBE": 3.82, "PBEsol": 4.53}, "binding against two clusters, of 3 and 2 atoms": {"r²SCAN+rVV10": 0.52, "RPBE": 0.46, "PBEsol": 0.51}}, "agreement_on_the_sign": {"heaped less flat, for the whole cluster (positive if flat is lower)": "all 3 methods agree", "binding per atom, against lone adatoms": "all 3 methods agree"}, "structures_in_r²SCAN+rVV10": {"surface_cell_ang": [[10.89, -7.7], [7.26, 10.27]], "flat": {"shape": "planar", "raised_atoms": 0, "distances_between_neighbours_ang": [2.65, 2.66, 2.71, 2.72, 2.73, 2.97, 3.14], "each_atom's_nearest_in_the_slab_ang": ["Mo 2.63, Mo 2.64, Mo 2.92, Mo 2.96", "Mo 2.67, Mo 2.69, Mo 2.88", "Mo 2.60, Mo 2.63, Mo 2.94", "Mo 2.60, Mo 2.65", "Mo 2.60, Mo 2.63, Mo 2.85"], "heights_over_the_clean_slab's_highest_atom_but_H_ang": [2.04, 2.13, 2.11, 2.11, 2.05], "largest_move_of_a_slab_atom_but_H_ang": 0.12, "bader_charge_e": 1.97, "atoms'_Hirshfeld_moments_muB": [0.0, 0.0, 0.0, 0.0, 0.0], "moment_of_the_cell_muB": 0.0, "work_function_eV": 4.55, "binding_within_the_cluster_lifted_off_and_frozen_eV": 8.76, "binding_of_that_frozen_cluster_to_the_slab_eV": 13.89, "distance_to_its_periodic_image_ang": 8.2, "atoms_from_its_middle_ang": ["Al -0.97 -1.99 -0.05", "Al 0.96 0.48 0.04", "Al 1.76 -2.05 0.03", "Al -1.76 0.59 0.02", "Al 0.02 2.96 -0.04"], "nearest_slab_atoms_ang": ["Mo -1.03 1.84 -2.14", "Mo 0.74 -3.32 -2.00", "Mo 2.64 -0.64 -2.01", "Mo 0.79 4.46 -2.06", "Mo -0.08 -0.68 -2.15", "Mo -1.96 -3.31 -2.10", "Mo -2.85 -0.77 -1.98", "Mo 1.75 1.93 -2.05", "Mo 3.50 -3.26 -2.01", "Mo -3.75 1.83 -2.02", "Mo -1.92 4.43 -2.02"]}, "heaped": {"shape": "three-dimensional", "raised_atoms": 1, "distances_between_neighbours_ang": [2.56, 2.56, 2.68, 2.68, 2.8, 2.8, 2.8, 2.8], "each_atom's_nearest_in_the_slab_ang": ["Mo 2.52, Mo 2.73", "Mo 3.74", "Mo 2.52, Mo 2.73", "Mo 2.65, Mo 2.65, Mo 2.93", "Mo 2.65, Mo 2.65, Mo 2.93"], "heights_over_the_clean_slab's_highest_atom_but_H_ang": [2.06, 3.81, 2.06, 2.14, 2.14], "largest_move_of_a_slab_atom_but_H_ang": 0.14, "atoms'_Hirshfeld_moments_muB": [0.0, 0.0, 0.0, 0.0, 0.0], "moment_of_the_cell_muB": 0.0, "work_function_eV": 4.51, "binding_within_the_cluster_lifted_off_and_frozen_eV": 9.02, "binding_of_that_frozen_cluster_to_the_slab_eV": 12.68, "distance_to_its_periodic_image_ang": 8.8, "atoms_from_its_middle_ang": ["Al 1.08 1.53 -0.38", "Al 0.00 0.00 1.37", "Al -1.08 -1.53 -0.38", "Al 1.70 -1.20 -0.30", "Al -1.70 1.20 -0.30"], "nearest_slab_atoms_ang": ["Mo 1.87 2.65 -2.49", "Mo -1.87 -2.65 -2.49", "Mo 2.76 0.06 -2.38", "Mo -2.76 -0.06 -2.38", "Mo 0.86 -2.62 -2.38", "Mo -0.86 2.62 -2.38", "Mo 0.00 0.00 -2.37", "Mo -3.58 2.53 -2.31", "Mo 3.58 -2.53 -2.31"]}}, "lone_adatom": {"binding_against_the_free_atom_eV": {"r²SCAN+rVV10": 4.21, "RPBE": 3.54, "PBEsol": 4.22}, "in_r²SCAN+rVV10": {"each_atom's_nearest_in_the_slab_ang": ["Mo 2.54, Mo 2.54, Mo 2.88, Mo 2.88"], "heights_over_the_clean_slab's_highest_atom_but_H_ang": [1.93], "largest_move_of_a_slab_atom_but_H_ang": 0.08, "bader_charge_e": 0.57, "atoms'_Hirshfeld_moments_muB": [0.0], "moment_of_the_cell_muB": 0.0, "work_function_eV": 4.64}}, "free_atom's_unpaired_electrons": {"r²SCAN+rVV10": 1.0, "RPBE": 1.0, "PBEsol": 1.0}, "bulk_metal_cohesive_energy_eV": {"r²SCAN+rVV10": 3.74, "RPBE": 3.16, "PBEsol": 3.81}, "clean_slab_in_r²SCAN+rVV10": {"work_function_eV": 4.75}, "other_runs": "Those of the lone adatom, the clean slab and the other references are in this pair's record of two atoms, and each smaller cluster's in its own.", "run_times": ["search for a cluster's structures on the learned potential PET-MAD-S v1.6.0 (101 atoms): 303 s on 8 vCPUs (Intel Xeon).", "search for a cluster's structures on the learned potential PET-OMat-S v1.0.0 (101 atoms): 241 s on 8 vCPUs (AMD EPYC).", "r²SCAN+rVV10 points of a first look at a cluster (first steps chosen on PET-MAD-S v1.6.0, corrected to them), in the DFT code, 9 runs (101 atoms): 186 to 558 s each on 8 vCPUs (AMD EPYC, AMD EPYC 9755, Intel Xeon).", "r²SCAN+rVV10 points of a first look at a cluster (first steps chosen on PET-OMat-S v1.0.0, corrected to them), in the DFT code, 9 runs (101 atoms): 165 to 652 s each on 8 vCPUs (AMD EPYC, Intel Xeon).", "r²SCAN+rVV10 points that relax a cluster (first steps chosen on PET-MAD-S v1.6.0, corrected to them), in the DFT code, 2 runs (101 atoms): 99 to 227 s each on 8 vCPUs (AMD EPYC, Intel Xeon).", "r²SCAN+rVV10 points that relax a cluster, with the search for lower states (first steps chosen on PET-MAD-S v1.6.0, corrected to them), in the DFT code (101 atoms): 829 s on 32 vCPUs (Intel Xeon).", "r²SCAN+rVV10 points that relax a cluster, with the search for lower states (first steps chosen on PET-OMat-S v1.0.0, corrected to them), in the DFT code (101 atoms): 1,139 s on 32 vCPUs (AMD EPYC 9755).", "RPBE points that relax a cluster, with the search for lower states (first steps chosen on PET-MAD-S v1.6.0, corrected to them), in the DFT code (101 atoms): 408 s on 32 vCPUs (Intel Xeon).", "PBEsol points that relax a cluster, with the search for lower states (first steps chosen on PET-MAD-S v1.6.0, corrected to them), in the DFT code (101 atoms): 530 s on 32 vCPUs (Intel Xeon).", "r²SCAN+rVV10 single points of a cluster lifted off its slab, with the search for lower states, in the DFT code, 2 runs (5 atoms): 193 to 291 s each on 8 vCPUs (AMD EPYC 9755, Intel Xeon).", "RPBE points that relax a cluster, with the search for lower states (first steps chosen on PET-OMat-S v1.0.0, corrected to them), in the DFT code (101 atoms): 578 s on 32 vCPUs (Intel Xeon).", "PBEsol points that relax a cluster, with the search for lower states (first steps chosen on PET-OMat-S v1.0.0, corrected to them), in the DFT code (101 atoms): 301 s on 32 vCPUs (Intel Xeon)."]}